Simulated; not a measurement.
{"formula": "NbMn4Pt15", "space_group": "P4/mmm", "property": "plasma frequency and Fermi velocity", "method": {"name": "r²SCAN", "program": "The DFT code and BoltzTraP2 26.3.1", "known_error": "In our tests on 28 metals, its plasma frequencies missed the measured ones by 13% in the median and were mostly too high, most of all in the magnets Fe and FeSn, at 1.7 and 2.6 times the measured."}, "notes": ["BoltzTraP2 interpolated the bands from 1197 irreducible k-points. The sums over the Fermi surface are at 300 K, without spin–orbit coupling. The plasma frequency is Drude's, unscreened. All electrons are taken to have one mean free path λ, which isn't calculated. Correlations that make electrons heavier are left out.", "These are the figures of the magnetic order that is given, and can change much with that order.", "The remaining notes are on the crystal's structure and ground state.", "r²SCAN can give a metal moments that are too large, or that the real one lacks, and can choose the wrong order."], "caution": "The crystal's structure or ground state is in some doubt; see the notes after the results.", "structure": {"cell": {"a": 3.927, "c": 19.59}, "sites": [["Nb", "1a", 0, 0, 0], ["Mn", "2g", 0, 0, 0.2042], ["Mn", "2g", 0, 0, 0.4009], ["Pt", "1c", 0.5, 0.5, 0], ["Pt", "2e", 0, 0.5, 0.5], ["Pt", "2h", 0.5, 0.5, 0.2009], ["Pt", "2h", 0.5, 0.5, 0.4007], ["Pt", "4i", 0, 0.5, 0.0998], ["Pt", "4i", 0, 0.5, 0.3014]], "relaxed_in": "r²SCAN", "starting_structure": "a guess, made by putting other elements into another crystal's structure, and relaxing or resizing it with learned potentials"}, "values": {"plasma_frequency_eV": 3.79, "rms_fermi_velocity_1e5_m_per_s": 3.56, "resistivity_times_mean_free_path_1e-16_ohm_m2": 14.1, "lowest_plasma_frequency_eV": 3.2, "highest_plasma_frequency_eV": 4.06, "resistivity_times_mean_free_path_along_best_axis_1e-16_ohm_m2": 12.6, "resistivity_times_mean_free_path_along_worst_axis_1e-16_ohm_m2": 19.0, "spin_polarisation_of_current_percent": 5}, "ground_state": {"method": "r²SCAN", "program": "dft", "energy_above_hull_meV_per_atom": 3, "magnetic_order": "ferromagnetic", "kind_of_order_is_decided_in_this_method": false}, "notes_on_the_results": {"notes": ["The plasma frequency is 4.06 eV in the ab plane and 3.20 along c, with a root mean square of 3.79.", "The resistivity times λ is 12.6 × 10⁻¹⁶ Ω m² in the ab plane and 19.0 along c, with a harmonic mean of 14.1.", "The mean plasma frequency is 2.75 eV for the majority spin and 2.61 eV for the minority spin, which add in squares. In these sums the two spins have 0.39 and 0.27 states per eV and atom, with root-mean-square velocities of 3.37 and 3.82 × 10⁵ m/s. With one relaxation time, the current's spin polarisation is 5%, in favour of the majority spin.", "The remaining notes are on the crystal's structure and ground state.", "The magnetic order is undecided, since the lowest states are too close to rank with confidence."]}, "run_times": {"this_property": ["r²SCAN single point with band energies, 20 runs (20 atoms, 784 k-points, spin-polarised): from 53 s (bands at 44 k-points) to 3.5 min (bands at 200 k-points) on 16 vCPUs, summing to 41 min.", "BoltzTraP2, band interpolation and Boltzmann transport, 5 runs (20 atoms): from 8 s (28 bands, 44 irreducible k-points) to 18 s (28 bands, 1,197 irreducible k-points) on 4 vCPUs (Intel Xeon), summing to 54 s.", "Together these used 11 vCPU-hours."]}}